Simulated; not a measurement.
{"material": "amorphous Mg₅₅Si₄₅ oxynitride with 22% N", "family": "silicate, aluminate and oxynitride glasses", "design": {"Al": 0, "Mg": 55, "Sr": 0, "La": 0, "Y": 0, "Sc": 0, "Ta": 0, "Ti": 0, "nitrogen": 22}, "nominal_atomic_percent": {"Mg": 23.85, "Si": 19.51, "O": 44.18, "N": 12.46}, "method": "One small cell of this glass, which a learned potential quenched from the melt. r²SCAN in the DFT code relaxed the atoms without spin, in a cell whose volume the potential had set, and HSE06 was run on the result. A gap lies between a cell's highest filled and lowest empty levels at Γ, so tail and defect states count. The formation energy is from the elements' crystals and O₂ and N₂ molecules, with no correction. The quench is many orders of magnitude faster than any real melt's, and the glass has no hydrogen or pores, so a deposited film may be denser or lighter. This composition may crystallise, unmix or lose nitrogen when it is really melted.", "check_against_measurements": "None of these values has been checked against measurements.", "atoms_in_the_cell": {"Mg": 19, "N": 10, "O": 36, "Si": 16}, "shows_crystalline_order": false, "formation_energy_ev_per_atom": -2.492, "r2scan_gap_ev": 3.215, "hse06_gap_ev": 4.154, "relaxation": {"converged": true, "steps": 5, "energy_change_ev": -0.072, "largest_force_left_ev_per_angstrom": 0.043}, "structure_from_the_learned_potential": {"cubic_cell_side_angstrom": 9.893, "positions_angstrom": {"Mg": [[5.798, 8.84, 7.316], [0.948, 0.866, 3.802], [3.014, 8.697, 1.41], [2.085, 5.406, 3.398], [3.324, 2.358, 1.336], [5.009, 0.074, 4.321], [0.394, 7.973, 5.1], [8.763, 4.34, 9.031], [9.248, 1.412, 1.101], [5.337, 1.961, 6.458], [4.417, 5.175, 1.711], [6.578, 1.342, 9.099], [5.929, 7.136, 9.881], [8.059, 7.022, 7.174], [6.137, 5.0, 8.297], [4.878, 5.359, 5.397], [7.997, 0.023, 5.117], [2.814, 7.554, 6.998], [6.876, 7.317, 4.055]], "N": [[8.547, 9.138, 1.067], [8.786, 3.563, 5.059], [7.729, 3.999, 2.219], [1.054, 7.841, 1.073], [0.433, 4.441, 2.775], [2.105, 6.565, 8.612], [0.663, 2.772, 0.23], [7.093, 1.371, 1.194], [9.841, 1.03, 5.904], [2.078, 1.29, 7.924]], "O": [[6.202, 3.682, 6.514], [6.104, 6.228, 2.271], [9.353, 1.893, 3.011], [8.604, 6.842, 2.5], [3.952, 5.639, 7.059], [2.181, 7.046, 4.786], [2.614, 4.339, 1.387], [6.847, 5.56, 4.966], [9.784, 0.217, 8.661], [5.105, 3.27, 1.553], [4.826, 7.483, 4.802], [7.518, 5.831, 0.169], [3.373, 9.189, 3.397], [7.341, 9.482, 8.515], [5.728, 8.828, 0.941], [7.009, 3.323, 9.465], [3.606, 4.31, 4.176], [0.29, 5.341, 0.177], [6.209, 0.292, 5.907], [3.401, 6.742, 2.542], [6.798, 9.394, 3.32], [2.473, 1.971, 3.074], [4.117, 1.802, 5.014], [8.342, 7.988, 5.501], [6.274, 7.05, 7.914], [1.635, 3.022, 5.287], [4.57, 5.547, 9.581], [4.844, 1.491, 8.295], [0.25, 3.242, 7.519], [2.711, 3.825, 8.573], [3.881, 9.037, 7.877], [9.339, 7.533, 8.775], [3.291, 0.54, 0.348], [0.159, 8.95, 3.391], [1.26, 8.763, 6.688], [8.156, 5.073, 7.278]], "Si": [[3.282, 5.383, 8.526], [0.839, 6.861, 9.615], [7.54, 4.43, 5.883], [7.562, 5.695, 1.791], [6.665, 3.007, 1.225], [3.461, 7.637, 3.905], [1.003, 4.179, 1.206], [3.513, 0.566, 8.606], [0.8, 0.31, 7.244], [9.048, 3.491, 3.289], [9.608, 8.133, 2.041], [6.913, 9.646, 1.681], [3.01, 2.791, 4.383], [8.722, 9.016, 9.23], [1.463, 2.772, 8.586], [0.15, 2.73, 5.93]]}}, "structure_relaxed_by_dft": {"cubic_cell_side_angstrom": 9.893, "positions_angstrom": {"Mg": [[5.801, 8.832, 7.311], [0.936, 0.886, 3.806], [3.017, 8.709, 1.412], [2.112, 5.392, 3.373], [3.331, 2.386, 1.325], [5.001, 0.091, 4.33], [0.401, 7.963, 5.091], [8.769, 4.32, 9.053], [9.223, 1.422, 1.122], [5.321, 1.964, 6.467], [4.43, 5.189, 1.694], [6.551, 1.315, 9.129], [5.932, 7.157, 9.848], [8.061, 7.01, 7.186], [6.154, 4.995, 8.307], [4.875, 5.355, 5.393], [8.0, 9.889, 5.119], [2.826, 7.554, 7.004], [6.865, 7.296, 4.041]], "N": [[8.545, 9.153, 1.066], [8.79, 3.577, 5.06], [7.754, 4.011, 2.191], [1.069, 7.834, 1.101], [0.457, 4.427, 2.783], [2.138, 6.606, 8.654], [0.664, 2.776, 0.24], [7.058, 1.371, 1.225], [9.845, 1.022, 5.89], [2.078, 1.288, 7.905]], "O": [[6.198, 3.679, 6.514], [6.118, 6.23, 2.299], [9.332, 1.899, 3.028], [8.602, 6.85, 2.497], [3.913, 5.64, 7.042], [2.181, 7.034, 4.752], [2.615, 4.369, 1.38], [6.852, 5.561, 4.989], [9.786, 0.199, 8.632], [5.111, 3.292, 1.536], [4.816, 7.464, 4.813], [7.492, 5.836, 0.165], [3.382, 9.18, 3.413], [7.334, 9.465, 8.529], [5.718, 8.824, 0.945], [7.02, 3.304, 9.461], [3.616, 4.299, 4.156], [0.288, 5.343, 0.176], [6.207, 0.29, 5.909], [3.426, 6.76, 2.519], [6.798, 9.367, 3.329], [2.47, 1.985, 3.058], [4.096, 1.8, 5.025], [8.36, 7.966, 5.51], [6.272, 7.043, 7.895], [1.626, 3.021, 5.269], [4.585, 5.541, 9.56], [4.833, 1.501, 8.301], [0.244, 3.233, 7.522], [2.695, 3.829, 8.588], [3.889, 9.039, 7.884], [9.341, 7.534, 8.784], [3.281, 0.546, 0.343], [0.145, 8.966, 3.398], [1.275, 8.757, 6.67], [8.145, 5.058, 7.3]], "Si": [[3.28, 5.388, 8.523], [0.842, 6.865, 9.631], [7.54, 4.428, 5.898], [7.562, 5.71, 1.78], [6.67, 3.014, 1.225], [3.475, 7.627, 3.895], [1.012, 4.184, 1.205], [3.513, 0.568, 8.603], [0.81, 0.302, 7.224], [9.047, 3.505, 3.281], [9.605, 8.149, 2.041], [6.897, 9.637, 1.695], [3.008, 2.794, 4.369], [8.721, 9.018, 9.228], [1.458, 2.762, 8.591], [0.152, 2.726, 5.927]]}}, "run_times": ["a learned potential's quench at 7 K/ps in LAMMPS, 4 melts to a run, 4 runs (399 to 401 atoms): 3,818 to 4,095 s each on 4 vCPUs (AMD EPYC).", "a learned potential's quench of 6 small cells in LAMMPS (81 atoms): 373 s on 4 vCPUs (AMD EPYC).", "r²SCAN relaxation, 6 runs (78 to 81 atoms): 22 to 26 s each on 16 vCPUs (AMD EPYC, Intel Xeon).", "r²SCAN single point, 6 runs (78 to 81 atoms): 5 to 11 s each on 16 vCPUs (AMD EPYC, Intel Xeon).", "HSE06 single point, 6 runs (78 to 81 atoms): 19 to 24 s each on 16 vCPUs (AMD EPYC)."]}